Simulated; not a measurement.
{"series": "Selective deposition: RuCpEt(CO)₂ [dicarbonyl(cyclopentadienyl)(ethyl)ruthenium] on a layer of each inhibitor on bare TiN(100)", "what_changes": "the inhibitor", "about": "These values are gathered from the members' own records, and the series may have further members that aren't given here. A pair of members is compared in the methods that have both. The methods disagree on it if two put it in opposite orders, each by more than any stated margin, and it's otherwise too close to tell if one is within that margin. Signs are counted likewise. A percentage is null where the mean size is within the margin. Agreement between methods doesn't show that they're right.", "quantities": [{"quantity": "the whole precursor's adsorption energy on the full layer, in eV", "methods_and_checks": ["Plane-wave PAW DFT on slabs in the DFT code. Learned potentials proposed the structures, r²SCAN+rVV10 converged them, and any other method is a single point on those. Energies have no zero-point terms. Each member has the fastest of its searched reactions, by transition-state theory at 250 °C and 10 Pa, so the sort can change along the series. A product can fall back until its by-product leaves, or until a further step uses it up, which is assumed to take a second. An H atom that splits off an arriving molecule on a metal is assumed not to return. The layer is one packing in a small periodic cell, on an ideal slab, and a missing molecule repeats in every cell. A real layer has a range of gaps, and boundaries and dirt, and can spread aside to make room. A co-reactant can also change it, as by hydrolysing a silane's remaining ligands. So these numbers don't say whether a real film grows. No barrier in a layer has been checked against a measurement. Forty cases on layers were searched again, from another seed and with twice the effort. In r²SCAN+rVV10, 76 bound states moved by 0.06 eV on average (5% of the binding), and three were lower by 0.2 to 0.9 eV. 126 reactions' tops moved by 0.15 eV (13% of their mean distance from the gas's level): 12 were lower by 0.2 to 1.3 eV, and 14 higher by 0.2 to 1.0. So the fastest rate at 250 °C moved over a hundredfold on 17 of 75 faces. Both searches share their potentials and their rules for sites, and can miss the same path. These are calculated steps on ideal slabs, and no forecast of whether or where a film grows, even where the methods agree. A rule that we built on such steps called 22 of 50 published cases of selective deposition rightly (44%), where always saying “no selectivity” gets 25."], "members": [{"member": "aniline", "r²SCAN+rVV10": -0.5, "rev-vdW-DF2": -0.41, "optB88-vdW": -0.61}]}, {"quantity": "the energy of the fastest reaction's top on the full layer, from the reactants, in eV"}, {"quantity": "the whole precursor's adsorption energy on the layer with one molecule missing, in eV", "methods_and_checks": ["Plane-wave PAW DFT on slabs in the DFT code. Learned potentials proposed the structures, r²SCAN+rVV10 converged them, and any other method is a single point on those. Energies have no zero-point terms. Each member has the fastest of its searched reactions, by transition-state theory at 250 °C and 10 Pa, so the sort can change along the series. A product can fall back until its by-product leaves, or until a further step uses it up, which is assumed to take a second. An H atom that splits off an arriving molecule on a metal is assumed not to return. The layer is one packing in a small periodic cell, on an ideal slab, and a missing molecule repeats in every cell. A real layer has a range of gaps, and boundaries and dirt, and can spread aside to make room. A co-reactant can also change it, as by hydrolysing a silane's remaining ligands. So these numbers don't say whether a real film grows. No barrier in a layer has been checked against a measurement. Forty cases on layers were searched again, from another seed and with twice the effort. In r²SCAN+rVV10, 76 bound states moved by 0.06 eV on average (5% of the binding), and three were lower by 0.2 to 0.9 eV. 126 reactions' tops moved by 0.15 eV (13% of their mean distance from the gas's level): 12 were lower by 0.2 to 1.3 eV, and 14 higher by 0.2 to 1.0. So the fastest rate at 250 °C moved over a hundredfold on 17 of 75 faces. Both searches share their potentials and their rules for sites, and can miss the same path. These are calculated steps on ideal slabs, and no forecast of whether or where a film grows, even where the methods agree. A rule that we built on such steps called 22 of 50 published cases of selective deposition rightly (44%), where always saying “no selectivity” gets 25."], "members": [{"member": "aniline", "r²SCAN+rVV10": -0.88, "rev-vdW-DF2": -0.57, "optB88-vdW": -1.0}]}, {"quantity": "the energy of the fastest reaction's top on the layer with one molecule missing, from the reactants, in eV"}]}